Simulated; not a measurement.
{"title": "Diffusion of Cr through NbC, as an interstitial", "series": ["Cr in conducting carbides, between the sites", "Guests in NbC, between the sites"], "method": "Plane-wave PAW DFT in our DFT code, in a neutral periodic cell of the ideal crystal, of fixed size, at 0 K, with no zero-point energy or spin–orbit coupling. The learned potential PET-OMat-S 1.0 proposed starting structures, and gives none of the values. r²SCAN relaxed them with quicker settings: a 2×2×2 k-mesh, a smearing of 0.2 eV, coarser grids, larger cores for a host's late metals, and plane waves that fade out around 390 eV. r²SCAN's energies are single points at those structures, on a 5×5×5 mesh (interpolated from a coarser one) with that cutoff at 510 eV and a search for lower electronic and magnetic states, and are extrapolated from a smearing of 0.1 eV to none. PBEsol, RPBE and optB86b-vdW gave single points on the coarse mesh, with spin only where r²SCAN has moments and with those structures stretched to each one's own lattice, and take r²SCAN's correction for the mesh.", "search": "The potential found 8 forms and tried 13 paths between them. r²SCAN then made 10 relaxations, screened the saddles that could matter by single points, and made 1 climbing-image elastic band, from bent starts. No saddle's vibrations were calculated. The search lets the guest push out a host atom that stays near, but adds no other defect to the ideal crystal. This is diffusion through the perfect lattice, while in a real film grain boundaries are often much faster.", "definitions": "The migration barrier is the highest saddle of the lowest path found on which the guest can travel without end, over the defect's lowest form. The highest saddle over the guest's own element is the solution energy plus the barrier. The guest comes from body-centred cubic Cr, begun antiferromagnetic, whose atoms' moments, in μB, are 2.5 in r²SCAN, 0.0 in PBEsol, 1.4 in RPBE and 0.8 in optB86b-vdW. The host's formation energy takes its carbon from diamond. A relaxation volume is by how much the defect would swell a free crystal, and directions are on the conventional cell's three axes.", "known_errors": "Interstitials' barriers in compounds haven't been checked against measurements. In tests, a final mesh 1.6 times as dense moved 9 barriers by 0.01 eV on average (0.4% of their size, and 0.03 eV at most), and 21 vacancies' formation energies by 0.03 eV on average (1.4% of their size, and 0.13 eV at most). Cells of twice the size moved 14 barriers by 0.09 eV on average (3.0% of their size, and 0.39 eV at most), and 12 vacancies' formation energies by 0.07 eV on average (2.3% of their size, and 0.29 eV at most). VASP in our DFT code's place moved 7 barriers by 0.01 eV on average (0.3% of their size, and 0.02 eV at most), and 4 vacancies' formation energies by 0.01 eV on average (0.3% of their size, and 0.02 eV at most). The search can miss a lower path or form. Of 53 routes that a test searched again, twice as hard and with other potentials, 4 ended with a saddle or a resting form over 0.1 eV lower, and 2 with one that much higher, by up to 23% of the barrier. ", "host": {"name": "NbC", "structure": "rock salt", "space_group": "Fm-3m (225)", "r²SCAN lattice constants, Å": [4.482, 4.482, 4.482], "r²SCAN bulk modulus, GPa": 311, "supercell": "128 sites, at least 12.68 Å from their images", "formation energy, eV per atom": {"r²SCAN": -0.69, "PBEsol": -0.63, "RPBE": -0.61, "optB86b-vdW": -0.65}, "r²SCAN mean Bader charges, e": {"Nb": 1.85, "C": -1.85}, "r²SCAN chemical potentials, in eV from the pure elements'": {"Nb-rich (where C vacancies cost nothing)": {"Nb": -1.32, "C": -0.06}, "C-rich": {"Nb": -1.38, "C": 0.0}}}, "values": {"migration barrier, eV": {"r²SCAN": 1.34, "PBEsol": 1.24, "RPBE": 1.26, "optB86b-vdW": 1.25}, "solution energy, eV": {"r²SCAN": 5.97, "PBEsol": 5.89, "RPBE": 5.68, "optB86b-vdW": 5.78}, "highest saddle over the guest's own element, eV": {"r²SCAN": 7.31, "PBEsol": 7.13, "RPBE": 6.94, "optB86b-vdW": 7.03}, "directions": "That barrier is for travel in all three dimensions.", "agreement": "r²SCAN, PBEsol, RPBE and optB86b-vdW put the migration barrier from 1.24 to 1.34 eV, a spread of 7% of r²SCAN's value."}, "rates": {"about": "Each is log₁₀ of a rate in s⁻¹, as ν exp(−E/kT) with that functional's energy. ν is 4.7 THz, the frequency in a sine-shaped well of the limiting hop's r²SCAN height, length and mass. That leaves out the entropy and the number of equivalent hops, which can add two or more decades, and an error of 0.1 eV is 0.75 decades at 400 °C.", "one interstitial's passages over the highest saddle": {"100 °C": {"r²SCAN": -5.4, "PBEsol": -4.1, "RPBE": -4.4, "optB86b-vdW": -4.2}, "400 °C": {"r²SCAN": 2.6, "PBEsol": 3.4, "RPBE": 3.2, "optB86b-vdW": 3.3}, "800 °C": {"r²SCAN": 6.4, "PBEsol": 6.8, "RPBE": 6.7, "optB86b-vdW": 6.8}}}, "the lowest form, in r²SCAN": {"form": "The guest lies off the sites, 1.94 Å from the nearest.", "guest's nearest atoms' distances, Å": {"C": [1.92, 1.92, 1.92, 1.92], "Nb": [2.33, 2.33, 2.33, 2.33]}, "guest's Bader charge, e": 0.81, "guest's Bader volume, Å³": 7.5, "guest's moment, μB": 0.7, "relaxation volume, Å³": 17.9, "atoms around the guest (x y z from it, Å)": "C -1.11 1.11 1.11; C 1.11 -1.11 1.11; C 1.11 1.11 -1.11; C -1.11 -1.11 -1.11; Nb -1.34 -1.34 1.35; Nb -1.34 1.35 -1.34; Nb 1.35 -1.34 -1.34; Nb 1.35 1.35 1.35"}, "the highest saddle, in r²SCAN": {"on a hop in which": "the guest moves 2.24 Å", "guest's nearest atoms' distances, Å": {"C": [1.85, 1.85, 2.3, 2.3], "Nb": [2.02, 2.38]}, "guest's Bader charge, e": 0.73, "guest's Bader volume, Å³": 8.4, "guest's moment, μB": 0.0, "relaxation volume, Å³": 17.5, "atoms around the guest (x y z from it, Å)": "C -0.76 -1.68 0.00; C 1.68 0.76 0.00; Nb -1.43 1.43 0.00; C -0.76 0.76 2.03; C -0.76 0.76 -2.03; Nb 1.68 -1.68 0.00; Nb -0.76 -1.51 2.21; Nb 1.51 0.76 -2.22; Nb 1.52 0.77 2.21; Nb -0.77 -1.52 -2.21; C 1.51 -1.51 2.24; C 1.51 -1.51 -2.25; C -0.72 3.29 0.00; C -3.29 0.72 0.00; Nb 1.49 3.06 0.00; Nb -3.06 -1.49 0.00"}, "path": {"about": "Energies here are r²SCAN's with the quicker settings, over form A, which is the lowest with the final ones. These hops can be repeated without end, and each round advances the guest by 2.24 Å along [0 1 0] on average.", "forms": {"A": {"energy, eV": 0.0, "form": "The guest lies off the sites, 1.94 Å from the nearest."}}, "hops": [{"from": "A", "to": "A", "in which": "the guest moves 2.24 Å", "top, eV": 1.22}]}, "notes_on_the_results": {"doubts": ["In PBEsol and RPBE, unlike r²SCAN, this ideal crystal would gain by forming vacancies or its elements at any chemical potentials, so they have no values at the limits. In PBEsol that may come only from a slight distortion of the perfect supercell."]}, "run_times": ["r²SCAN relaxation of the perfect supercell, in our DFT code (128 atoms): 99 s on 16 vCPUs (AMD EPYC).", "r²SCAN single points at the full cutoff, on the fine mesh with a search for lower electronic states, and on the coarse mesh, in our DFT code (128 atoms): 698 s on 16 vCPUs (AMD EPYC).", "single points in PBEsol, RPBE, optB86b-vdW, in our DFT code (128 atoms): 147 s on 8 vCPUs (AMD EPYC).", "relaxations of a reference crystal or molecule in each functional, in our DFT code, 8 runs (1 to 8 atoms): 5 to 32 s each on 8 vCPUs (AMD EPYC, Intel Xeon).", "a search for forms and paths with the learned potential PET-OMat-S 1.0, which only proposes structures (129 atoms): 466 s on 8 vCPUs (AMD EPYC).", "a stretch of the search for the lowest path, which is many r²SCAN relaxations and elastic bands, in our DFT code (129 atoms): 176 s on one H100.", "r²SCAN single points at the full cutoff, on the fine mesh with a search for lower electronic states, and on the coarse mesh, in our DFT code, 2 runs (129 atoms): 30 to 38 s each on one H100.", "single points in PBEsol, RPBE, optB86b-vdW, in our DFT code (129 atoms): 41 s on one H100."]}